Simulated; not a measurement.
{"property": "nucleation of a metal on a surface: a small cluster, flat against heaped", "metal": "Pd", "atoms": 6, "substrate": "monolayer MoTe₂", "series": ["Pd clusters on monolayer MoTe₂, by the number of atoms", "Clusters of 6 atoms on monolayer MoTe₂, by the metal", "Clusters of 6 Pd atoms, by the substrate"], "slab": "It's one free-standing layer. Its cell has 48 atoms.", "method": "Plane-wave PAW DFT, with a dipole correction, a 2×2 k-mesh and 0.03 eV of Gaussian smearing, from which the energies are extrapolated to none. r²SCAN+rVV10 (cutoff 450 eV) chose the structures. PBEsol (420 eV) and rev-vdW-DF2 (420 eV) relaxed those again wherever they give a value, with no wider search. Each of these has its own lattice constant. HSE06+D3(BJ) (420 eV) gives single points on r²SCAN+rVV10's structures. In the DFT code each final energy had a search for lower electronic states with collinear spins, which doesn't try every magnetic order. There is no spin–orbit, zero-point or thermal term, and no vibrations were calculated. The free atom is in each method's lowest state, which needn't be the real atom's.", "search": "The learned potentials PET-MAD-S v1.6.0 and PET-OMat-S v1.0.0 (with D3) and a third one relaxed 510 random, grown and altered starts, and any that split or came within 4.3 Å of its periodic image was dropped. r²SCAN+rVV10 at 450 eV on a 1×1 k-mesh shifted off Γ began to relax 23 of their low structures, and went on with 8, of which 4 had the full settings. A potential also chose some of the relaxations' steps, but every structure here ends on DFT's own forces (at most 0.06 eV/Å, or 0.08 in the other relaxed methods).", "definitions": "A cluster is heaped if an atom sits on top of others, or stands over 1.2 Å above one and clearly further from the slab, so an upright one counts. Any other is called flat, and can be tilted, puckered or even three-dimensional. Either may be a saddle. One under which a bond of the slab has parted counts apart, as reacted. Reactions, alloying and defects weren't searched for. But for their difference, the energies are of the lower of flat and heaped, and a positive binding is a gain.", "known_errors": "This method missed our own marks against measurements. In r²SCAN+rVV10, dimers' binding on metals had a median error of 47% (0.09 eV; always guessing the measured median gives 34%), too strong in 6 of 14, with the right sign in 10 of 11 changes over 0.1 eV. Lone atoms' binding, nearly all on metals, had a median error of 26% (0.53 eV; always guessing the measured median gives 15%), too strong in 21 of 26, with the right sign in 48 of 62 changes over 0.1 eV. Whether the flat cluster of six is the lower gave the observed wetting in 50 of 59 pairs, and wrongly said 'wets' in 9 and 'does not wet' in 0, while guessing that metals alone are wetted gets 50. No nitride, silica or passivated face was among these. A search of twice the effort from another seed, on 25 random pairs of this sort, ended over 0.1 eV lower for 8 of 129 structures and as much higher for 1 (by at most 1.2 eV, or 11% of that one's binding against free atoms). It found 6 forms that the first hadn't, and missed 3. With a denser mesh (and a metal one layer thicker) or a wider sheet, the binding per atom of 12 clusters of four against free atoms moved by at most 0.09 eV (2%). Heaped less flat moved by at most 0.11 eV (10% of its mean size), but for one case whose new search missed the lowest heap, by 2.0 eV.", "doubts": ["Bulk Pd is magnetic in r²SCAN+rVV10, which the real metal isn't.", "Some of these results are doubtful; see the notes after them."], "energies_eV": {"heaped less flat, for the whole cluster (positive if flat is lower)": {"r²SCAN+rVV10": 0.0, "PBEsol": 0.21, "rev-vdW-DF2": 0.05, "HSE06+D3(BJ)": 0.05}, "binding per atom, against lone adatoms": {"r²SCAN+rVV10": 0.23, "PBEsol": 0.24, "rev-vdW-DF2": 0.25, "HSE06+D3(BJ)": 0.11}, "binding of the last atom, against a lone adatom": {"r²SCAN+rVV10": 0.36, "PBEsol": 0.49, "rev-vdW-DF2": 0.41}, "energy per atom over the bulk metal": {"r²SCAN+rVV10": 1.34, "PBEsol": 1.25, "rev-vdW-DF2": 1.25}, "binding per atom, against free atoms": {"r²SCAN+rVV10": 3.1, "PBEsol": 3.19, "rev-vdW-DF2": 2.77, "HSE06+D3(BJ)": 2.75}, "binding against two clusters, of 4 and 2 atoms": {"r²SCAN+rVV10": 0.96, "PBEsol": 0.98, "rev-vdW-DF2": 0.92, "HSE06+D3(BJ)": 0.55}, "binding against two clusters, of 3 and 3 atoms": {"r²SCAN+rVV10": 0.75, "PBEsol": 0.64, "rev-vdW-DF2": 0.7}}, "agreement_on_the_sign": {"heaped less flat, for the whole cluster (positive if flat is lower)": "too close to tell, as a value is within 0.05 eV of zero", "binding per atom, against lone adatoms": "all 4 methods agree"}, "structures_in_r²SCAN+rVV10": {"surface_cell_ang": [[14.16, 0.0], [7.08, 12.26]], "flat": {"shape": "planar", "raised_atoms": 0, "distances_between_neighbours_ang": [2.67, 2.69, 2.72, 2.72, 2.73, 2.79, 2.94, 2.95, 3.0], "each_atom's_nearest_in_the_slab_ang": ["Te 2.58, Te 2.80", "Te 2.53, Te 2.71", "Te 2.60, Te 2.79", "Te 2.54, Te 2.58, Te 2.64", "Te 2.56, Te 2.82", "Te 2.61, Te 2.68, Te 2.83"], "heights_over_the_clean_slab's_highest_atom_but_H_ang": [1.94, 1.68, 1.93, 1.42, 1.83, 1.74], "largest_move_of_a_slab_atom_but_H_ang": 0.22, "bader_charge_e": -0.84, "atoms'_Hirshfeld_moments_muB": [0.0, 0.0, 0.0, 0.0, 0.0, 0.0], "moment_of_the_cell_muB": 0.0, "highest_filled_and_lowest_empty_level_on_the_mesh_from_the_vacuum_eV": [-4.68, -3.85], "binding_within_the_cluster_lifted_off_and_frozen_eV": 9.55, "binding_of_that_frozen_cluster_to_the_slab_eV": 9.05, "distance_to_its_periodic_image_ang": 7.5, "atoms_from_its_middle_ang": ["Pd 1.33 -0.09 0.18", "Pd -0.46 -2.48 -0.07", "Pd -1.34 0.08 0.17", "Pd 2.47 -2.52 -0.34", "Pd 0.39 2.46 0.08", "Pd -2.40 2.55 -0.02"], "nearest_slab_atoms_ang": ["Te 0.85 -1.43 -1.96", "Te -0.92 1.56 -1.93", "Te 2.65 -4.71 -1.70", "Te 4.49 -1.49 -1.69", "Te -2.66 4.58 -1.75", "Te -0.89 -4.60 -1.72", "Te -2.66 -1.50 -1.70", "Te 2.59 1.54 -1.70", "Te 0.85 4.57 -1.75", "Te -4.41 1.55 -1.74", "Mo 2.71 -2.60 -3.52"]}, "heaped": {"shape": "three-dimensional", "raised_atoms": 1, "distances_between_neighbours_ang": [2.58, 2.64, 2.64, 2.73, 2.73, 2.74, 2.74, 2.87, 2.87], "each_atom's_nearest_in_the_slab_ang": ["Te 2.55, Te 2.58, Te 2.58", "Te 2.55, Te 2.57, Te 2.57", "Te 2.53", "Te 3.73", "Te 2.55, Te 2.58, Te 2.58", "Te 2.53"], "heights_over_the_clean_slab's_highest_atom_but_H_ang": [1.42, 1.36, 2.37, 3.0, 1.42, 2.38], "largest_move_of_a_slab_atom_but_H_ang": 0.21, "bader_charge_e": -0.9, "atoms'_Hirshfeld_moments_muB": [0.0, 0.0, 0.0, 0.0, 0.0, 0.0], "moment_of_the_cell_muB": 0.0, "highest_filled_and_lowest_empty_level_on_the_mesh_from_the_vacuum_eV": [-4.54, -3.79], "binding_within_the_cluster_lifted_off_and_frozen_eV": 11.04, "binding_of_that_frozen_cluster_to_the_slab_eV": 7.56, "distance_to_its_periodic_image_ang": 9.2, "atoms_from_its_middle_ang": ["Pd 0.43 -2.32 -0.57", "Pd -1.37 0.79 -0.63", "Pd 0.42 2.60 0.38", "Pd 0.35 -0.20 1.01", "Pd 2.22 0.79 -0.57", "Pd -2.04 -1.66 0.38"], "nearest_slab_atoms_ang": ["Te 0.45 1.93 -2.05", "Te -1.44 -1.35 -2.05", "Te -3.27 1.88 -1.94", "Te 2.38 -1.37 -1.92", "Te 4.13 1.86 -1.92", "Te 0.46 -4.51 -1.92", "Mo -1.41 0.81 -3.72", "Mo 0.49 -2.37 -3.70", "Mo 2.30 0.76 -3.70"]}}, "states_in_HSE06+D3(BJ)": {"flat": {"moment_of_the_cell_muB": 0.0, "highest_filled_and_lowest_empty_level_on_the_mesh_from_the_vacuum_eV": [-4.9, -3.65]}, "heaped": {"moment_of_the_cell_muB": 0.0, "highest_filled_and_lowest_empty_level_on_the_mesh_from_the_vacuum_eV": [-4.79, -3.58]}, "clean slab": {"band_edges_from_the_vacuum_on_a_3x3_mesh_through_Gamma_eV": [-5.21, -3.7]}, "D3's_part_of_heaped_less_flat_which_can_jump_with_coordination_eV": 0.09}, "lone_adatom": {"binding_against_the_free_atom_eV": {"r²SCAN+rVV10": 2.87, "PBEsol": 2.95, "rev-vdW-DF2": 2.52, "HSE06+D3(BJ)": 2.64}, "in_r²SCAN+rVV10": {"each_atom's_nearest_in_the_slab_ang": ["Te 2.54, Te 2.54, Te 2.54"], "heights_over_the_clean_slab's_highest_atom_but_H_ang": [1.3], "largest_move_of_a_slab_atom_but_H_ang": 0.18, "bader_charge_e": -0.18, "atoms'_Hirshfeld_moments_muB": [0.0], "moment_of_the_cell_muB": 0.0, "highest_filled_and_lowest_empty_level_on_the_mesh_from_the_vacuum_eV": [-5.05, -3.69]}}, "free_atom's_unpaired_electrons": {"r²SCAN+rVV10": 0.0, "PBEsol": 0.0, "rev-vdW-DF2": 0.0, "HSE06+D3(BJ)": 0.0}, "bulk_metal_cohesive_energy_eV": {"r²SCAN+rVV10": 4.44, "PBEsol": 4.44, "rev-vdW-DF2": 4.02}, "clean_slab_in_r²SCAN+rVV10": {"band_edges_from_the_vacuum_on_a_3x3_mesh_through_Gamma_eV": [-5.07, -3.9]}, "other_runs": "Those of the lone adatom, the clean slab and the other references are in this pair's record of two atoms, and each smaller cluster's in its own.", "notes_on_the_results": {"doubts": ["With 3 and 4 Pd a reacted structure lies lower in r²SCAN+rVV10, so the intact ones that the energies use are only metastable."]}, "run_times": ["relaxations with a learned potential, and not DFT, 5 runs (54 atoms): 1 to 36 s each on one shared H100.", "search for a cluster's structures on the learned potential PET-MAD-S v1.6.0 (54 atoms): 173 s on 8 vCPUs (Intel Xeon).", "search for a cluster's structures on the learned potential PET-OMat-S v1.0.0 (54 atoms): 256 s on 8 vCPUs (AMD EPYC).", "r²SCAN+rVV10 points of a first look at a cluster, in the DFT code, 7 runs (54 atoms): 12 to 15 s each on one H100.", "r²SCAN+rVV10 points of a first look at a cluster (first steps chosen on PET-MAD-S v1.6.0, corrected to them), in the DFT code, 8 runs (54 atoms): 19 to 25 s each on one H100.", "r²SCAN+rVV10 points of a first look at a cluster (first steps chosen on PET-OMat-S v1.0.0, corrected to them), in the DFT code, 8 runs (54 atoms): 18 to 37 s each on one H100.", "r²SCAN+rVV10 points that relax a cluster (first steps chosen on PET-OMat-S v1.0.0, corrected to them), in the DFT code, 5 runs (54 atoms): 13 to 26 s each on one H100.", "r²SCAN+rVV10 points that relax a cluster (first steps chosen on PET-MAD-S v1.6.0, corrected to them), in the DFT code, 2 runs (54 atoms): 15 to 18 s each on one H100.", "r²SCAN+rVV10 points that relax a cluster, with the search for lower states (first steps chosen on PET-MAD-S v1.6.0, corrected to them), in the DFT code, 2 runs (54 atoms): 32 to 34 s each on one H100.", "r²SCAN+rVV10 points that relax a cluster, with the search for lower states (first steps chosen on PET-OMat-S v1.0.0, corrected to them), in the DFT code, 2 runs (54 atoms): 34 to 39 s each on one H100.", "PBEsol points that relax a cluster, with the search for lower states (first steps chosen on PET-OMat-S v1.0.0, corrected to them), in the DFT code, 2 runs (54 atoms): 23 to 25 s each on one H100.", "rev-vdW-DF2 points that relax a cluster, with the search for lower states (first steps chosen on PET-OMat-S v1.0.0, corrected to them), in the DFT code, 2 runs (54 atoms): 26 to 30 s each on one H100.", "HSE06+D3(BJ) single point of a cluster on its slab, with the search for lower states, in the DFT code, 2 runs (54 atoms): 65 to 67 s each on one H100.", "r²SCAN+rVV10 single points of a cluster lifted off its slab, with the search for lower states, in the DFT code, 2 runs (6 atoms): 15 to 21 s each on one H100."]}